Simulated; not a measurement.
{"subject": "Segregation of Ru to the Σ7 (321)[-111] symmetric tilt boundary of Mo (bcc)", "series": ["Guests at the Σ7 (321)[-111] symmetric tilt boundary of Mo (bcc), in which the guest changes", "Ru at the grain boundaries of Mo (bcc), in which the boundary changes", "Ru at the Σ7 (321)[-111] symmetric tilt boundary of bcc metals, in which the host changes"], "method": "Plane-wave PAW r²SCAN, at a cutoff of 450 eV, with no spin–orbit coupling, zero-point energy or entropy. The periodic cell has 150 sites and one guest for every 0.93 nm² of the boundary, 9.3 Å from its images. Its size is fixed, and its second boundary, whose atoms are held, is 12.9 Å away. The learned potential PET-MAD proposed forms at the boundary from 24 starts. r²SCAN relaxed 6 of those forms, mostly the likeliest to be lowest. The perfect crystal, in a cell of 128 sites, was searched likewise. The starts had the guest both on sites and in holes, and an atom that it replaces goes to the perfect crystal. A guest beside a vacancy wasn't tried, and a large one may lie lower there. Relaxations ran to 0.015 eV/Å, looser than the program's default, on 4 k-points with a Gaussian smearing of 0.25 eV. Each energy is a single point on 26 k-points, at a smearing of 0.15 eV, with a search for lower electronic states, extrapolated to no smearing. In those the program solves a few k-points and interpolates to the rest, which isn't its default, and the search's trials take a coarser mesh. The other cells' meshes are about as dense. The other methods are such single points on r²SCAN's lowest structures, scaled to their own volume of Mo: PBEsol (360 eV, lengths × 0.9932) and RPBE (360 eV, lengths × 1.008). Neighbours are an element's atoms up to 1.25 times as far as its nearest. A segregation energy is a form's energy less that of the guest's lowest form in the perfect crystal, so a negative one means that the boundary binds it. Whether the guest would dissolve or precipitate isn't tested.", "known_errors": "In our tests on 14 cases in metals, twice the area moved the lowest segregation energy by 0.04 eV on average (6% of the mean size, and at most 0.20 eV), and the change in the work of separation by 0.05 eV on average (5% of the mean size, and at most 0.39 eV). Harder searches on other potentials found a form over 0.05 eV lower, in the bulk or at the boundary, in none of 40 random cases, and on the faces in 1 of 40.", "lab_check": "This sort missed its lab check, of segregation energies in metals. Differences between guests' enthalpies in one metal were off by 0.43 eV, or 139% of their measured size. The median of three of our higher-energy boundaries stood for a polycrystal. Ours is the lowest site's energy at 0 K, while a measurement is made hot, and averages over many sites.", "clean_boundary": {"method": "r²SCAN", "crystal": "bcc", "sigma": 7, "disorientation_deg": 38.21, "energy_J_m2": 1.988, "excess_volume_A": 0.24, "work_of_separation_J_m2": 4.53, "roomiest_hole_radius_A": 2.08, "roomiest_hole_radius_in_the_bulk_A": 1.76, "repeat_in_coincidence_cells": 1, "found_by": "A search of 2,444 trials on interatomic potentials, ranked by the learned PET-MAD, varied the grains' slide, the boundary's number of atoms and its repeat, at the crystal's composition. r²SCAN relaxed the lowest candidates, and this is the lowest of those that ended soundly, or the simplest that ties with it."}, "in_the_perfect_crystal": [{"form": "in place of Mo", "r²SCAN": {"site_without_the_guest": {"neighbours": "14 Mo at a mean 2.91 Å", "Voronoi_volume_A3": 15.6}, "guest_to_neighbours_A": {"Mo": [2.74, 2.74, 2.74, 2.74, 2.74, 2.74, 2.74, 2.74, 3.12, 3.12, 3.12, 3.12, 3.12, 3.12]}, "guest_Voronoi_volume_A3": 15.7, "largest_move_of_the_host_A": 0.03, "guest_Bader_charge_e": -0.86}}], "at_the_boundary": [{"form": "in place of Mo, 0.5 Å from the plane (the tightest site)", "such_places_per_nm2": 5.38, "r²SCAN": {"site_without_the_guest": {"neighbours": "11 Mo at a mean 2.80 Å", "Voronoi_volume_A3": 15.5}, "guest_to_neighbours_A": {"Mo": [2.48, 2.54, 2.6, 2.73, 2.74, 2.75, 2.76, 2.94, 2.97, 3.01, 3.07, 3.07]}, "guest_Voronoi_volume_A3": 15.1, "largest_move_of_the_host_A": 0.14, "guest_Bader_charge_e": -0.94, "segregation_energy_eV": -0.98}}, {"form": "in place of Mo, 1.8 Å from the plane", "such_places_per_nm2": 5.38, "r²SCAN": {"site_without_the_guest": {"neighbours": "11 Mo at a mean 2.80 Å", "Voronoi_volume_A3": 15.7}, "guest_to_neighbours_A": {"Mo": [2.51, 2.58, 2.62, 2.68, 2.72, 2.75, 2.75, 2.9, 2.99, 3.01, 3.05]}, "guest_Voronoi_volume_A3": 15.3, "largest_move_of_the_host_A": 0.13, "guest_Bader_charge_e": -0.92, "segregation_energy_eV": -0.73}}, {"form": "in place of Mo, 0.8 Å from the plane", "such_places_per_nm2": 5.38, "r²SCAN": {"site_without_the_guest": {"neighbours": "13 Mo at a mean 2.92 Å", "Voronoi_volume_A3": 16.4}, "guest_to_neighbours_A": {"Mo": [2.65, 2.71, 2.75, 2.77, 2.77, 2.78, 2.8, 2.81, 3.08, 3.09, 3.1, 3.18, 3.25]}, "guest_Voronoi_volume_A3": 16.2, "largest_move_of_the_host_A": 0.08, "guest_Bader_charge_e": -0.85, "segregation_energy_eV": -0.55}}, {"form": "in place of Mo, 2.0 Å from the plane", "such_places_per_nm2": 5.38, "r²SCAN": {"site_without_the_guest": {"neighbours": "13 Mo at a mean 2.88 Å", "Voronoi_volume_A3": 15.7}, "guest_to_neighbours_A": {"Mo": [2.63, 2.68, 2.68, 2.71, 2.77, 2.77, 2.79, 2.84, 2.95, 3.06, 3.06, 3.12, 3.2]}, "guest_Voronoi_volume_A3": 15.6, "largest_move_of_the_host_A": 0.15, "guest_Bader_charge_e": -0.84, "segregation_energy_eV": -0.47}}, {"form": "in place of Mo, 0.9 Å from the plane (the roomiest site)", "such_places_per_nm2": 5.38, "r²SCAN": {"site_without_the_guest": {"neighbours": "12 Mo at a mean 2.96 Å", "Voronoi_volume_A3": 18.0}, "guest_to_neighbours_A": {"Mo": [2.7, 2.73, 2.73, 2.74, 2.78, 2.8, 2.9, 3.08, 3.09, 3.2, 3.2, 3.32]}, "guest_Voronoi_volume_A3": 17.7, "largest_move_of_the_host_A": 0.1, "guest_Bader_charge_e": -0.76, "segregation_energy_eV": -0.23}}, {"form": "in place of Mo, 2.3 Å from the plane", "such_places_per_nm2": 5.38, "r²SCAN": {"site_without_the_guest": {"neighbours": "12 Mo at a mean 2.91 Å", "Voronoi_volume_A3": 17.1}, "guest_to_neighbours_A": {"Mo": [2.61, 2.71, 2.73, 2.73, 2.75, 2.77, 2.79, 3.01, 3.12, 3.12, 3.13, 3.19]}, "guest_Voronoi_volume_A3": 16.8, "largest_move_of_the_host_A": 0.09, "guest_Bader_charge_e": -0.81, "segregation_energy_eV": -0.21}}], "lowest_form": {"segregation_energy_eV": {"r²SCAN": -0.98, "PBEsol": -0.93, "RPBE": -0.9}, "agreement": "The methods agree on the sign. In r²SCAN, PBEsol and RPBE the boundary binds the guest. They span 0.08 eV, or 8% of the largest."}, "cohesion": {"method": "The cell is parted at the weakest cut that was found for the clean boundary (others may be as weak) by 13 Å of vacuum, with a dipole correction, and relaxed. The change in the work of separation is the guest's energy on the faces less that in its lowest form at the boundary (Rice and Wang's measure), so a positive one strengthens it and a negative one embrittles it. This is ideal brittle parting, with no plasticity, and it matters only as far as the guest gathers there. r²SCAN relaxed 3 of the potential's forms on the faces.", "lab_check": "This sort passed its lab check, of the sign of a guest's effect on cohesion in metals. Most of those measurements are loose, and the size of the change is unchecked.", "with_the_guest_in_its_lowest_form_on_or_just_under_either_face": {"form": "in place of Mo, in the outermost plane of a face", "r²SCAN": {"site_without_the_guest": {"neighbours": "8 Mo at a mean 2.80 Å"}, "guest_to_neighbours_A": {"Mo": [2.48, 2.57, 2.65, 2.72, 2.77, 2.9, 3.02, 3.1]}, "largest_move_of_the_host_A": 0.05, "guest_Bader_charge_e": -0.82, "change_in_work_function_eV": 0.02, "segregation_energy_eV": -0.88}, "change_in_work_of_separation_eV_per_guest": {"r²SCAN": 0.09, "PBEsol": 0.13, "RPBE": 0.04}, "at_this_coverage": {"r²SCAN": {"J_m2": 0.02, "percent_of_the_clean_work": 0.3}}, "agreement": "In r²SCAN and PBEsol it raises the work of separation of the boundary. In RPBE the value is within 0.05 eV of zero. They span 0.09 eV, or 69% of the largest."}, "with_the_guest_left_where_that_cut_finds_it": "the same form"}, "structure": {"about": "The lowest form at the boundary, relaxed in r²SCAN, in Å, from the guest outwards. The boundary is normal to z.", "cell": [[7.276, 6.806, 0.0], [-6.367, 6.806, 0.0], [0.0, 0.0, 25.746]], "atoms": "Ru 0.00 0.00 0.00; Mo -0.90 -0.27 -2.30; Mo -0.86 -0.59 2.31; Mo 0.98 1.92 1.46; Mo 1.00 2.19 -1.30; Mo -2.74 -0.05 -0.02; Mo 1.03 -2.54 0.25; Mo 2.76 -0.03 -0.02; Mo 1.80 -0.27 -2.31; Mo -1.75 1.90 1.46; Mo 1.86 -0.58 2.30; Mo -1.70 -2.53 0.33; Mo -1.74 2.17 -1.31; Mo 0.03 -2.67 -2.93; Mo 0.06 1.39 3.95; Mo 0.03 1.74 -3.86; Mo 0.09 4.23 0.35; Mo 0.05 -2.96 3.05; Mo -3.58 -0.59 2.32; Mo -3.64 -0.26 -2.34; Mo 3.70 1.93 1.47; Mo 3.71 2.19 -1.33; Mo 3.73 -2.57 0.32; Mo -2.70 -2.67 -2.93; Mo 2.76 -2.67 -2.91; Mo 0.93 -0.71 -4.72; Mo -0.85 -4.62 -1.34; Mo -2.66 1.39 3.95; Mo -0.86 3.83 3.05; Mo 0.97 -1.05 4.79; Mo -2.69 1.75 -3.87; Mo -2.68 -2.97 3.06; Mo 2.79 1.39 3.95; Mo 2.75 1.75 -3.87; Mo 2.78 -2.97 3.04; Mo -4.49 1.92 1.47; Mo 4.54 -0.26 -2.33; Mo 2.83 4.25 0.35; Mo -1.79 -0.71 -4.74; Mo -0.87 4.13 -2.90; Mo -0.84 -4.87 1.46; Mo -4.49 2.18 -1.32; Mo 4.60 -0.59 2.31; Mo -1.76 -1.05 4.81; Mo 1.87 3.84 3.07; Mo 1.85 4.14 -2.93; Mo -5.45 -0.04 -0.03; Mo 5.49 -0.04 -0.03; Mo 3.65 -0.71 -4.73; Mo 3.69 -1.05 4.78; Mo -0.89 -3.12 -5.53; Mo 0.94 -5.05 -3.88; Mo -0.89 1.26 -6.38; Mo -0.85 0.89 6.47; Mo -4.52 -0.71 -4.74; Mo 0.96 3.33 5.61; Mo 1.84 -3.12 -5.52; Mo -1.79 -5.06 -3.88; Mo -4.49 -1.05 4.80; Mo -0.86 -3.47 5.61; Mo 0.92 3.68 -5.52; Mo 0.97 6.22 2.32; Mo -1.77 3.33 5.61; Mo 1.84 1.26 -6.39; Mo 0.98 -5.41 3.96; Mo -6.37 -0.26 -2.35; Mo 1.87 0.89 6.47; Mo 1.87 -3.47 5.61; Mo -1.80 3.68 -5.52; Mo -1.75 -5.41 3.96; Mo -3.62 -3.12 -5.52; Mo 0.02 -1.18 -7.25; Mo -3.62 1.26 -6.39; Mo -3.58 0.89 6.47; Mo 0.06 5.76 4.80; Mo 3.69 3.33 5.62; Mo 0.06 -1.55 7.34; Mo 0.02 6.10 -4.74; Mo -2.70 -1.18 -7.24; Mo 2.75 -1.18 -7.25; Mo 4.56 1.26 -6.39; Mo -2.67 -1.54 7.34; Mo 4.60 0.89 6.47; Mo 2.78 -1.54 7.34; Mo 0.02 -5.55 -6.39; Mo 0.05 2.85 8.12; Mo 0.01 3.21 -8.07; Mo 0.05 -5.92 6.47; Mo 0.92 -3.60 -8.07; Mo 0.92 0.77 -8.90; Mo -2.68 2.85 8.12; Mo -1.81 -3.60 -8.07; Mo 0.95 0.38 8.99; Mo 2.77 2.85 8.12; Mo -0.86 5.26 7.34; Mo 0.96 -3.95 8.12; Mo -2.71 3.21 -8.07; Mo 2.74 3.21 -8.07; Mo -1.81 0.77 -8.90; Mo -5.44 -1.18 -7.25; Mo 5.48 -1.18 -7.25; Mo -1.78 0.38 8.99; Mo -1.77 -3.96 8.13; Mo 1.87 5.26 7.34; Mo 3.65 0.77 -8.90; Mo 3.68 0.38 8.99; Mo -0.88 -1.67 -9.80; Mo -4.54 0.77 -8.90; Mo -4.51 0.38 8.99; Mo 1.85 -1.67 -9.81; Mo -0.88 -2.00 9.95; Mo 1.85 -2.00 9.96; Mo -3.61 -1.67 -9.81; Mo -3.61 -2.00 9.96; Mo -0.90 -6.04 -8.90; Mo -0.84 2.39 10.52; Mo -0.89 2.75 -10.54; Mo 4.58 -1.67 -9.80; Mo 1.89 2.39 10.52; Mo 6.41 0.38 8.99; Mo 1.84 2.75 -10.54; Mo 0.94 4.80 9.96; Mo 0.94 5.14 -9.81; Mo 4.58 -2.00 9.96; Mo 0.02 -4.05 -10.55; Mo -3.56 2.39 10.52; Mo 0.02 0.26 -11.40; Mo 0.07 -4.42 10.52; Mo -3.62 2.75 -10.54; Mo 0.00 -0.04 11.55; Mo -2.71 -4.05 -10.54; Mo -2.65 -4.42 10.52; Mo -2.71 0.26 -11.40; Mo 2.75 0.26 -11.40; Mo 2.73 -0.04 11.55; Mo -2.73 -0.03 11.55; Mo -5.43 0.26 -11.40; Mo 5.48 0.26 -11.40; Mo 0.90 -2.06 -12.50; Mo 5.46 -0.04 11.55; Mo -5.46 -0.04 11.55; Mo -1.83 -2.06 -12.50; Mo 0.96 2.23 12.84; Mo -1.77 2.23 12.84; Mo 3.63 -2.06 -12.50; Mo -0.01 4.75 -12.50; Mo -4.56 -2.06 -12.50; Mo 3.69 2.23 12.84; Mo -0.86 -4.58 12.84; Mo 1.87 -4.58 12.84"}, "run_times": ["relaxations with the learned potential PET-MAD, which propose the guest's sites, 3 runs (128 to 150 atoms): 114 to 143 s each on 16 vCPUs (AMD EPYC, Intel Xeon).", "r²SCAN relaxation, 12 runs (128 to 150 atoms): 177 to 1,553 s each on 8 vCPUs (AMD EPYC, Intel Xeon).", "r²SCAN single point, with a search for lower electronic states, in the DFT code, 7 runs (128 to 150 atoms): 340 to 4,933 s each on 16 vCPUs (AMD EPYC, Intel Xeon).", "r²SCAN single point, with a search for lower electronic states, in the DFT code, 3 runs (128 to 150 atoms): 36 to 58 s each on one H200.", "PBEsol stresses of the perfect crystal, for its lattice, in the DFT code (1 atoms): 5 s on 16 vCPUs (AMD EPYC).", "PBEsol single point, with a search for lower electronic states, in the DFT code, 2 runs (128 atoms): 25 to 27 s each on one H200.", "RPBE stresses of the perfect crystal, for its lattice, in the DFT code (1 atoms): 4 s on 16 vCPUs (AMD EPYC).", "RPBE single point, with a search for lower electronic states, in the DFT code, 2 runs (128 atoms): 15 to 18 s each on one H200.", "PBEsol single point, with a search for lower electronic states, in the DFT code, 4 runs (150 atoms): 21 to 44 s each on one H100.", "RPBE single point, with a search for lower electronic states, in the DFT code, 4 runs (150 atoms): 32 to 40 s each on one H100.", "r²SCAN relaxation (150 atoms): 15 s on one H200.", "r²SCAN relaxation, 4 runs (150 to 151 atoms): 17 to 25 s each on one H100.", "r²SCAN single point, with a search for lower electronic states, in the DFT code (150 atoms): 82 s on one H100."]}